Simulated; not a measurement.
{"property": "nucleation of a metal on a surface: a small cluster, flat against heaped", "metal": "Ru", "atoms": 6, "substrate": "α-cristobalite SiO₂(101) with 4.9 Cl per nm²", "series": ["Ru clusters on α-cristobalite SiO₂(101) with 4.9 Cl per nm², by the number of atoms", "Clusters of 6 atoms on α-cristobalite SiO₂(101) with 4.9 Cl per nm², by the metal", "Clusters of 6 Ru atoms, by the substrate"], "slab": "The slab was cut from the bulk crystal, with two sheets of tetrahedra. Its lowest layers are held at the bulk's places, and their cut bonds are capped with H. Its top was annealed with the learned potential PET-MAD-S 1.6, and r²SCAN+rVV10 then chose among several forms. Its cell has 104 atoms.", "method": "Plane-wave PAW DFT, with a dipole correction, a 2×2 k-mesh and 0.03 eV of Gaussian smearing, from which the energies are extrapolated to none. r²SCAN+rVV10 (cutoff 570 eV) chose the structures. PBEsol (510 eV) and rev-vdW-DF2 (510 eV) relaxed those again wherever they give a value, with no wider search. All are on r²SCAN+rVV10's lattice. HSE06+D3(BJ) (510 eV) gives single points on r²SCAN+rVV10's structures. In the DFT code each final energy had a search for lower electronic states with collinear spins, which doesn't try every magnetic order. There is no spin–orbit, zero-point or thermal term, and no vibrations were calculated. The free atom is in each method's lowest state, which needn't be the real atom's.", "search": "The learned potentials PET-MAD-S v1.6.0 and PET-OMat-S v1.0.0 (with D3) and a third one relaxed 562 random, grown and altered starts, and any that split or came within 4.3 Å of its periodic image was dropped. r²SCAN+rVV10 at 450 eV on a 1×1 k-mesh shifted off Γ began to relax 20 of their low structures, and went on with 5, of which 2 had the full settings. A potential also chose some of the relaxations' steps, but every structure here ends on DFT's own forces (at most 0.06 eV/Å, or 0.08 in the other relaxed methods).", "definitions": "A cluster is heaped if an atom sits on top of others, or stands over 1.2 Å above one and clearly further from the slab, so an upright one counts. Any other is called flat, and can be tilted, puckered or even three-dimensional. Either may be a saddle. One under which a bond of the slab has parted counts apart, as reacted. Reactions, alloying and defects weren't searched for. But for their difference, the energies are of the lower of flat and heaped, and a positive binding is a gain.", "known_errors": "This method missed our own marks against measurements. In r²SCAN+rVV10, dimers' binding on metals had a median error of 47% (0.09 eV; always guessing the measured median gives 34%), too strong in 6 of 14, with the right sign in 10 of 11 changes over 0.1 eV. Lone atoms' binding, nearly all on metals, had a median error of 26% (0.53 eV; always guessing the measured median gives 15%), too strong in 21 of 26, with the right sign in 48 of 62 changes over 0.1 eV. Whether the flat cluster of six is the lower gave the observed wetting in 50 of 59 pairs, and wrongly said 'wets' in 9 and 'does not wet' in 0, while guessing that metals alone are wetted gets 50. No nitride, silica or passivated face was among these. A search of twice the effort from another seed, on 25 random pairs of this sort, ended over 0.1 eV lower for 8 of 129 structures and as much higher for 1 (by at most 1.2 eV, or 11% of that one's binding against free atoms). It found 6 forms that the first hadn't, and missed 3. With a denser mesh (and a metal one layer thicker) or a wider sheet, the binding per atom of 12 clusters of four against free atoms moved by at most 0.09 eV (2%). Heaped less flat moved by at most 0.11 eV (10% of its mean size), but for one case whose new search missed the lowest heap, by 2.0 eV.", "doubts": ["Some of these results are doubtful; see the notes after them."], "energies_eV": {"binding per atom, against lone adatoms": {"r²SCAN+rVV10": 2.66, "HSE06+D3(BJ)": 2.18}, "binding of the last atom, against a lone adatom": {"r²SCAN+rVV10": 4.34}, "energy per atom over the bulk metal": {"r²SCAN+rVV10": 3.1}, "binding per atom, against free atoms": {"r²SCAN+rVV10": 3.57, "HSE06+D3(BJ)": 2.96}, "binding against two clusters, of 4 and 2 atoms": {"r²SCAN+rVV10": 5.83, "HSE06+D3(BJ)": 5.08}, "binding against two clusters, of 3 and 3 atoms": {"r²SCAN+rVV10": 6.14}}, "agreement_on_the_sign": {"binding per atom, against lone adatoms": "all 2 methods agree"}, "changes_of_form": ["In PBEsol the heaped cluster reacted with the surface.", "In rev-vdW-DF2 the heaped cluster reacted with the surface."], "forms_not_found": {"flat": "Of the flat structures that r²SCAN+rVV10 followed, 1 became heaped."}, "reacted_over_the_lowest_intact_in_r²SCAN+rVV10_eV": -1.61, "structures_in_r²SCAN+rVV10": {"surface_cell_ang": [[12.86, 0.0], [-2.05, 12.69]], "heaped": {"shape": "three-dimensional", "raised_atoms": 2, "distances_between_neighbours_ang": [2.36, 2.39, 2.42, 2.44, 2.44, 2.46, 2.46, 2.47, 2.5, 2.5, 2.53, 2.56], "each_atom's_nearest_in_the_slab_ang": ["Cl 2.63, O 2.92, O 3.01", "Cl 2.41", "Si 4.45", "Cl 2.58", "Cl 3.86", "O 2.16, Si 2.33"], "heights_over_the_clean_slab's_highest_atom_but_H_ang": [0.23, 1.5, 2.49, 1.19, 2.72, 0.14], "largest_move_of_a_slab_atom_but_H_ang": 1.3, "bader_charge_e": 0.51, "atoms'_Hirshfeld_moments_muB": [1.1, 0.9, 1.4, 1.4, 2.4, 0.6], "moment_of_the_cell_muB": 8.0, "highest_filled_and_lowest_empty_level_on_the_mesh_from_the_vacuum_eV": [-3.93, -3.4], "binding_within_the_cluster_lifted_off_and_frozen_eV": 18.9, "binding_of_that_frozen_cluster_to_the_slab_eV": 2.53, "distance_to_its_periodic_image_ang": 10.2, "atoms_from_its_middle_ang": ["Ru -1.19 0.48 -1.15", "Ru -0.75 -1.53 0.12", "Ru 1.19 -0.44 1.11", "Ru 0.70 1.57 -0.19", "Ru -1.05 0.58 1.34", "Ru 1.11 -0.66 -1.24"], "nearest_slab_atoms_ang": ["O 1.50 -0.94 -3.34", "Si 0.00 -1.78 -2.96", "Cl -1.30 -3.23 -1.51", "Cl 1.44 3.43 -1.82", "Cl -3.80 0.73 -1.36", "O -1.19 -0.91 -3.71", "O -2.31 2.33 -3.24", "Si -3.64 1.42 -3.29"]}, "reacted": {"shape": "three-dimensional", "distances_between_neighbours_ang": [2.22, 2.25, 2.27, 2.29, 2.3, 2.37, 2.41, 2.42, 2.45, 3.21, 3.24, 3.27, 3.28, 3.3], "each_atom's_nearest_in_the_slab_ang": ["Cl 2.56", "Cl 4.10", "O 2.38", "Cl 2.42", "Cl 2.50", "Si 2.35, Cl 2.47"], "heights_over_the_clean_slab's_highest_atom_but_H_ang": [1.02, 2.65, 0.3, 2.38, 0.77, 0.08], "slab_bonds_parted": {"Cl–Si": 1}, "largest_move_of_a_slab_atom_but_H_ang": 2.92, "bader_charge_e": 0.76, "atoms'_Hirshfeld_moments_muB": [0.3, 0.7, -0.1, 0.8, 0.3, -0.1], "moment_of_the_cell_muB": 2.0, "highest_filled_and_lowest_empty_level_on_the_mesh_from_the_vacuum_eV": [-3.97, -3.46], "distance_to_its_periodic_image_ang": 10.5, "atoms_from_its_middle_ang": ["Ru -1.27 1.19 -0.18", "Ru -0.94 -0.39 1.45", "Ru -1.14 -1.06 -0.90", "Ru 1.31 -0.22 1.18", "Ru 0.96 1.40 -0.43", "Ru 1.07 -0.91 -1.12"], "nearest_slab_atoms_ang": ["Si 1.75 -0.88 -3.37", "O -2.03 -1.27 -3.10", "Cl 2.65 -2.07 0.39", "Cl 1.85 3.64 -1.11", "Cl -2.25 2.99 -1.70", "Cl -3.49 -2.72 -1.15", "O 0.37 -1.13 -4.34", "Si -1.08 -0.49 -4.19", "Si -3.39 -2.16 -3.12"]}}, "states_in_HSE06+D3(BJ)": {"heaped": {"moment_of_the_cell_muB": 8.0, "highest_filled_and_lowest_empty_level_on_the_mesh_from_the_vacuum_eV": [-4.23, -2.9]}, "clean slab": {"band_edges_from_the_vacuum_on_a_2x2_mesh_through_Gamma_eV": [-9.26, -1.52]}}, "lone_adatom": {"binding_against_the_free_atom_eV": {"r²SCAN+rVV10": 0.91, "PBEsol": 1.54, "rev-vdW-DF2": 1.1, "HSE06+D3(BJ)": 0.78}, "in_r²SCAN+rVV10": {"each_atom's_nearest_in_the_slab_ang": ["Si 2.36, Cl 2.43, Cl 2.53, O 2.57"], "heights_over_the_clean_slab's_highest_atom_but_H_ang": [-0.04], "largest_move_of_a_slab_atom_but_H_ang": 0.96, "bader_charge_e": 0.1, "atoms'_Hirshfeld_moments_muB": [1.9], "moment_of_the_cell_muB": 2.0, "highest_filled_and_lowest_empty_level_on_the_mesh_from_the_vacuum_eV": [-4.47, -2.89]}}, "free_atom's_unpaired_electrons": {"r²SCAN+rVV10": 4.0, "PBEsol": 4.0, "rev-vdW-DF2": 4.0, "HSE06+D3(BJ)": 4.0}, "bulk_metal_cohesive_energy_eV": {"r²SCAN+rVV10": 6.67, "PBEsol": 7.77, "rev-vdW-DF2": 7.16}, "clean_slab_in_r²SCAN+rVV10": {"band_edges_from_the_vacuum_on_a_2x2_mesh_through_Gamma_eV": [-8.56, -1.8]}, "other_runs": "Those of the lone adatom, the clean slab and the other references are in this pair's record of two atoms, and each smaller cluster's in its own.", "notes_on_the_results": {"doubts": ["Under the lone adatom, a slab atom over 4.5 Å away moved by 0.5 Å, so its energy may include a change of the surface itself.", "Under the heaped cluster, a slab atom over 4.5 Å away moved by 0.5 Å, so its energy may include a change of the surface itself.", "With 1, 2, 3, 4, 5 and 6 Ru a reacted structure lies lower in r²SCAN+rVV10, so the intact ones that the energies use are only metastable.", "The program questioned the state or energy of the heaped cluster in r²SCAN+rVV10 (unconfirmed_state) and the heaped cluster in HSE06+D3(BJ) (dispersion_reference_change)."]}, "run_times": ["relaxations with a learned potential, and not DFT, 4 runs (110 atoms): 1 to 29 s each on one shared H100.", "search for a cluster's structures on the learned potential PET-MAD-S v1.6.0 (110 atoms): 655 s on 8 vCPUs (Intel Xeon).", "search for a cluster's structures on the learned potential PET-OMat-S v1.0.0 (110 atoms): 823 s on 8 vCPUs (Intel Xeon).", "r²SCAN+rVV10 points of a first look at a cluster (first steps chosen on PET-MAD-S v1.6.0, corrected to them), in the DFT code, 7 runs (110 atoms): 616 to 1,301 s each on 8 vCPUs (AMD EPYC 9755, Intel Xeon).", "r²SCAN+rVV10 points of a first look at a cluster, in the DFT code, 7 runs (110 atoms): 584 to 1,755 s each on 8 vCPUs (AMD EPYC 9755, Intel Xeon).", "r²SCAN+rVV10 points of a first look at a cluster (first steps chosen on PET-OMat-S v1.0.0, corrected to them), in the DFT code, 6 runs (110 atoms): 614 to 1,148 s each on 8 vCPUs (AMD EPYC, AMD EPYC 9755, Intel Xeon).", "r²SCAN+rVV10 points that relax a cluster, in the DFT code (110 atoms): 589 s on 8 vCPUs (Intel Xeon).", "r²SCAN+rVV10 points that relax a cluster (first steps chosen on PET-OMat-S v1.0.0, corrected to them), in the DFT code, 3 runs (110 atoms): 589 to 2,077 s each on 8 vCPUs (AMD EPYC 9755, Intel Xeon).", "r²SCAN+rVV10 points that relax a cluster (first steps chosen on PET-MAD-S v1.6.0, corrected to them), in the DFT code (110 atoms): 225 s on 8 vCPUs (AMD EPYC).", "r²SCAN+rVV10 points that relax a cluster, with the search for lower states, in the DFT code (110 atoms): 1,796 s on 16 vCPUs (Intel Xeon).", "r²SCAN+rVV10 points that relax a cluster, with the search for lower states (first steps chosen on PET-MAD-S v1.6.0, corrected to them), in the DFT code (110 atoms): 865 s on 16 vCPUs (Intel Xeon Platinum 8488C).", "PBEsol points that relax a cluster, with the search for lower states, in the DFT code, 2 runs (110 atoms): 639 to 1,804 s each on 16 vCPUs (Intel Xeon).", "rev-vdW-DF2 points that relax a cluster, with the search for lower states, in the DFT code, 2 runs (110 atoms): 639 to 1,281 s each on 16 vCPUs (Intel Xeon).", "HSE06+D3(BJ) single point of a cluster on its slab, with the search for lower states, in the DFT code (110 atoms): 14,761 s on 32 vCPUs (Intel Xeon).", "r²SCAN+rVV10 single points of a cluster lifted off its slab, with the search for lower states, in the DFT code (6 atoms): 1,257 s on 8 vCPUs (AMD EPYC 9755)."]}